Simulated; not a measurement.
{"formula": "Rh4CuGa3", "space_group": "R-3m", "property": "orbital make-up of the electronic states", "method": {"name": "r²SCAN, with Löwdin's projections of the states", "program": "our DFT code", "known_error": "In our tests on 61 crystals, our DFT code and VASP agreed within 0.05 eV on a centre and 1 point on a share nine times in ten, but another choice of orbitals often changes a share by 10 to 60% of itself, and typically moves a centre by 0.1 eV, or by 0.3 for an early metal's d and 0.7 for a metal's p."}, "notes": ["Our DFT code projects the states on free atoms' orbitals, made orthogonal by Löwdin's method, and our own script averages over energy, so counts and shares are approximate.", "A shell's centre is the mean energy of the middle 80% of its filled states, over all its element's atoms, and its marks are the means around their 10% and 90% points. Its count includes its share of the bonds, so a formally empty shell has one too.", "Energies are from the Fermi level, and states are counted down to −12 eV, or −17 for Ga 4s and Ga 4p. A shell may have gaps between its marks, so its centre is a mean and needn't be a level. Weight in a distant band can pull a mark far out, and the centre too.", "Densities of states are of both spins, and are converged to about 5%, except beside narrow peaks and in dips. Those at the Fermi level are averaged over about 0.1 eV, so beside a steep edge they take in its tail.", "The rest of the states lies in shells that aren't named, such as most elements' outer s, or in no orbital, as between the atoms. Most metals' empty p shells aren't projected on, so their neighbours' counts and shares take in part of that weight."], "values": {"filled_shells": {"Rh 4d": {"electrons_per_atom": 8.4, "centre_eV": -2.6, "lower_mark_eV": -5.0, "upper_mark_eV": -0.8}, "Cu 3d": {"electrons_per_atom": 9.7, "centre_eV": -2.42, "lower_mark_eV": -4.0, "upper_mark_eV": -1.0}, "Ga 4s": {"electrons_per_atom": 1.0, "centre_eV": -7.6, "lower_mark_eV": -9.6, "upper_mark_eV": -3.7}, "Ga 4p": {"electrons_per_atom": 2.1, "centre_eV": -4.2, "lower_mark_eV": -7.7, "upper_mark_eV": -1.4}}, "states_at_the_fermi_level_per_eV_per_atom": 0.34, "mean_states_per_eV_per_atom_in_ranges_from_the_fermi_level": {"−1.5 to 0 eV": 0.96, "−0.3 to 0 eV": 0.42, "0 to 0.3 eV": 0.28, "0 to 1.5 eV": 0.33}, "shares_at_the_fermi_level_percent": {"Rh 4d": 74, "Ga 4p": 11, "Cu 3d": 9, "Ga 4s": 2, "the rest": 5}, "states_at_the_fermi_level_per_eV_per_atom_of_its_element": {"Rh 4d": 0.5, "Cu 3d": 0.26, "Ga 4s": 0.014, "Ga 4p": 0.096}}, "structure": {"cell": {"a": 4.215, "c": 20.705}, "sites": [["Rh", "6c", 0, 0, 0.1271], ["Rh", "6c", 0, 0, 0.3777], ["Cu", "3a", 0, 0, 0], ["Ga", "3b", 0, 0, 0.5], ["Ga", "6c", 0, 0, 0.2544]], "relaxed_in": "r²SCAN", "starting_structure": "a guess, made by putting other elements into another crystal's structure, and relaxing or resizing it with learned potentials"}, "ground_state": {"method": "r²SCAN", "program": "our DFT code", "energy_above_hull_meV_per_atom": 0, "magnetic_order": "none"}, "notes_on_the_results": {"notes": ["Within 1.5 eV of the Fermi level the density of states, per eV and atom and averaged over about 0.1 eV, is highest (1.80) at the lower end of that range. Within 1.5 eV of the Fermi level it is lowest (0.16) at +0.45 eV."]}, "run_times": {"this_property": ["Our DFT code, r²SCAN single point with density of states (8 atoms, 10×10×10 k-mesh, 18×18×18 k-mesh for the density of states): 33 s on 16 vCPUs (AMD EPYC)."]}}